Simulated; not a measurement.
{"reaction": "MoOCl4 + SiHCl → MoO(SiHCl2)Cl3", "what": "Insertion in the gas: SiHCl inserts into the Mo–Cl bond.", "about": "One reaction of two uncharged molecules in the gas. The first is a precursor for atomic layer or chemical vapour deposition, a fragment of one or the product of its earlier exchanges, and the other a co-reactant, etchant, by-product or radical that it may meet. Such reactions run where doses overlap, and are only analogues of those on a surface. The reaction was listed by rule, so the same pair may react faster in another way, and its molecules may never have been made. Each is taken as a monomer, though some, such as BH3 and many of Al's, dimerise. Formulas show which atoms are joined, and no multiple bonds.", "method": {"program": "PySCF 2.15.1, in Gaussian basis sets with density fitting. Elements beyond Kr have scalar-relativistic core potentials, and lighter ones no relativity.", "search": "The learned potential OrbMol-v2 searched each molecule's shapes, conformers and spins. It sought the path from random guesses with the bonds half made, and by drawing the free molecules together, and followed each saddle down on both sides. Isomers of one complex are taken to interconvert freely.", "structures": "The lowest few forms of each molecule and the lowest path's saddles were relaxed in ωB97X-D3(BJ), in def2-TZVP with def2-SVP on C and H. So were that path's intermediates, and the reactants' complex and the deepest one where the potential binds them by over 34 kJ/mol, in one whole spin. That functional also gave the harmonic vibrations (by finite differences), the dipoles, the Mayer bond orders and the Hirshfeld charges, whose free atoms are spherical, spin-restricted Hartree–Fock ones.", "energies": "Single points on those structures in def2-TZVPD, with no counterpoise correction. ωB97M-V is the main method, and each molecule has the spin that is lowest in it. Open shells are unrestricted, and so is a singlet saddle, pair's complex or molecule with a partly filled d shell, where ωB97X-D3(BJ) finds that lower. Those states were tested for stability only in that functional, from which the others start. The d⁰ molecules of Cr, Ru and Os were tested too, unless a doubt says otherwise, but are taken as open shells only where all four functionals prefer that by 8 kJ/mol or more, since exact exchange favours it. Other singlet molecules are restricted and untested. r²SCAN has no exact exchange, and usually puts barriers too low. Spin–orbit coupling is left out, but for the levels of free O, OH and halogen atoms, which are from separate first-order PBE0 runs in our DFT code.", "CCSD(T)": "On restricted Hartree–Fock orbitals with a frozen core, in def2-TZVPP, plus MP2's change on going to def2-QZVPP. It isn't extrapolated to a complete basis. Transition metals' outer s and p shells, and the d shells of Ga to Br and In to I, are correlated in these valence bases with no counterpoise correction, which overbinds their saddles and complexes (by up to 26 kJ/mol, or 39%, in a few tests in MP2).", "thermal_terms": "Ideal gases at 1 bar, of rigid rotors with unscaled harmonic vibrations, each in one conformer. The entropy of modes under about 100 cm⁻¹ is damped by Grimme's formula. All the methods share these terms.", "rates": "Transition-state theory from the free reactants over each saddle, with Eckart's tunnelling. That is in series with their meeting, as hard spheres 5 Å across, and with the products' parting, by detailed balance with such a meeting (or for a single product, with its falling apart at kT/h). They're forward rates, in the limit of high pressure, with any complex in a steady state. An error of 10 kJ/mol changes one eightfold at 300 °C. The shared entropies' error can be tenfold too, and isn't in the spread."}, "known_errors": ["Against measurements on small molecules, ωB97M-V missed three of our five marks. Its reaction enthalpies are off by 7 kJ/mol on average (8%) in 27 cases with no transition metal, which passed, and by 20 (24%) in 14 with one, which missed. Its 16 rates of abstraction are off threefold on average, which passed. Its 12 other rates are off twentyfold, and their changes between like cases by 106%, which missed. The worst are its only two of transition metals: Ti(NMe2)4 with NH3 is ten million times too slow, for no known reason, and Fe(CO)4 with H2, which changes spin, 20,000 times too fast. Its 20 activation energies are off by 7 kJ/mol (42%), which missed. In that order CCSD(T), which lacks that Ti case, is off by 6%, 16%, elevenfold, eightfold and 21%. Four more cases have no calculated rate. Nearly all the rates are of silanes and germanes, and none is of Mo, W, Ru, Rh or Ir, nor of an exchange between centres, a silylation, an addition to an oxo or a transfer of O.", "In 47 random cases with a rate, most of them small, a separate search from other random starts gave one over ten times higher in 1 (2%), by 300,000 times, and over ten times lower in 2.", "DFT refines only the potential's lowest saddle for a stage, unless that fails. "], "molecules": {"MoOCl4": {"spin": "singlet", "reacting_bonds": ["Mo–Cl 2.27 Å, order 1.09"], "charges_e": ["Mo +0.82"], "dipole_D": 0.01, "symmetry_number": 4}, "SiHCl": {"spin": "singlet", "dipole_D": 1.05, "symmetry_number": 1}, "MoO(SiHCl2)Cl3": {"spin": "singlet", "reacting_bonds": ["Mo–Si 2.55 Å, order 0.83", "Si–Cl 2.04 Å, order 1.19"], "charges_e": ["Mo +0.69", "Si +0.20"], "dipole_D": 0.39, "symmetry_number": 1}}, "the_parted_bond_in_the_product": "Mo–Cl 3.87 Å, order 0.03", "reaction_enthalpy_at_298_K_kJ_mol": {"ωB97M-V": -262.3, "PW6B95-D3(BJ)": -257.4, "PBE0-D3(BJ)": -267.3, "r²SCAN-D4": -250.5, "CCSD(T)": -255.7, "range": "16.8 kJ/mol, 6% of their mean size", "signs": "agree"}, "of_which_zero_point_kJ_mol": 11.6, "reaction_entropy_at_298_K_J_mol_K": -160.2, "ωB97M-V_reaction_free_energy_at_1_bar_kJ_mol": {"100 °C": -201.8, "200 °C": -184.8, "300 °C": -167.9, "400 °C": -151.0}, "paths": [{"whole_spin": "singlet", "tries": 64, "path": "The lowest found. A lower one may exist.", "stages": [{"no_barrier": "On the potential the free reactants can fall together into the product with no barrier. ωB97X-D3(BJ) single points at 20 places on that approach, from +2 to -309 kJ/mol over those molecules in their lowest spins, show none over 4 kJ/mol, though one between two of them wouldn't show, and that functional and basis tend to bind more than ωB97M-V does."}], "lowest_complexes_found": [{"what": "the reactants' complex", "enthalpy_over_the_free_reactants_at_298_K_kJ_mol": {"ωB97M-V": -78.3, "PW6B95-D3(BJ)": -92.9, "PBE0-D3(BJ)": -97.2, "r²SCAN-D4": -93.8, "range": "18.9 kJ/mol, 21% of their mean size", "signs": "agree"}, "entropy_at_298_K_J_mol_K": -164.7, "parting": ["Mo–Cl 2.51 Å, order 0.59"], "forming": ["Mo–Si 3.15 Å, order 0.29", "Si–Cl 2.20 Å, order 0.80"], "other_bonds_between_the_two": ["Mo–H 1.79 Å, order 0.50"], "charge_on_the_first_reactants_atoms_e": -0.06}]}], "rates": {"no_saddle": "The methods enter only by the reaction's free energy, so their agreement says nothing of the rate's error.", "°C": [100, 200, 300, 400], "log10_rate_constant_cm3_per_molecule_and_s": {"hard spheres": [-9.5, -9.5, -9.4, -9.4]}, "ωB97M-V_log10_chance_per_collision": [0.0, 0.0, 0.0, 0.0], "ωB97M-V_limited_at_300_°C_by": "the reactants' meeting, so this is only a ceiling, and the need to line up can make the real rate far lower"}, "doubts": ["A single product has to lose its energy in collisions, so at a reactor's low pressure the rate can be far lower, or the product may fall apart in another way."], "run_times": ["search over shapes, conformers and spins, with the learned potential OrbMol-v2, 3 runs (3 to 9 atoms): 14 to 34 s each on 4 vCPUs (AMD EPYC).", "ωB97X-D3(BJ) relaxations and vibrations, and single points in four functionals, in PySCF (6 atoms): 326 s on 8 vCPUs (AMD EPYC).", "ωB97X-D3(BJ) relaxations and vibrations, and single points in four functionals, in PySCF (3 atoms): 33 s on 4 vCPUs (AMD EPYC).", "ωB97X-D3(BJ) relaxations and vibrations, and single points in four functionals, in PySCF (9 atoms): 609 s on 16 vCPUs (AMD EPYC).", "search for a reaction's path, with the learned potential OrbMol-v2 (9 atoms): 168 s on 16 vCPUs (AMD EPYC).", "ωB97X-D3(BJ) single points along a path, in PySCF (9 atoms): 275 s on 16 vCPUs (AMD EPYC).", "ωB97X-D3(BJ) relaxation of a complex, its vibrations, and single points in four functionals, in PySCF (9 atoms): 638 s on 16 vCPUs (AMD EPYC).", "CCSD(T) in a triple-zeta basis, and MP2 in that and a quadruple-zeta one, in PySCF (6 atoms): 504 s on 8 vCPUs (AMD EPYC).", "CCSD(T) in a triple-zeta basis, and MP2 in that and a quadruple-zeta one, in PySCF (3 atoms): 40 s on 4 vCPUs (AMD EPYC).", "CCSD(T) in a triple-zeta basis, and MP2 in that and a quadruple-zeta one, in PySCF (9 atoms): 4,490 s on 16 vCPUs (AMD EPYC)."]}